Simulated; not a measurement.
{"reaction": "AlH(CH3)2 + O → AlH(CH2)(CH3) + OH", "what": "Abstraction in the gas: O takes H from C.", "about": "One reaction of two uncharged molecules in the gas. The first is a precursor for atomic layer or chemical vapour deposition, a fragment of one or the product of its earlier exchanges, and the other a co-reactant, etchant, by-product or radical that it may meet. Such reactions run where doses overlap, and are only analogues of those on a surface. The reaction was listed by rule, so the same pair may react faster in another way, and its molecules may never have been made. Each is taken as a monomer, though some, such as BH3 and many of Al's, dimerise. Formulas show which atoms are joined, and no multiple bonds.", "method": {"program": "PySCF 2.15.1, in Gaussian basis sets with density fitting. Elements beyond Kr have scalar-relativistic core potentials, and lighter ones no relativity.", "search": "The learned potential OrbMol-v2 searched each molecule's shapes, conformers and spins. It sought the path from random guesses with the bonds half made, and by drawing the free molecules together, and followed each saddle down on both sides. Isomers of one complex are taken to interconvert freely.", "structures": "The lowest few forms of each molecule and the lowest path's saddles were relaxed in ωB97X-D3(BJ), in def2-TZVP with def2-SVP on C and H. So were that path's intermediates, and the reactants' complex and the deepest one where the potential binds them by over 34 kJ/mol, in one whole spin. That functional also gave the harmonic vibrations (by finite differences), the dipoles, the Mayer bond orders and the Hirshfeld charges, whose free atoms are spherical, spin-restricted Hartree–Fock ones.", "energies": "Single points on those structures in def2-TZVPD, with no counterpoise correction. ωB97M-V is the main method, and each molecule has the spin that is lowest in it. Open shells are unrestricted, and so is a singlet saddle, pair's complex or molecule with a partly filled d shell, where ωB97X-D3(BJ) finds that lower. Those states were tested for stability only in that functional, from which the others start. The d⁰ molecules of Cr, Ru and Os were tested too, unless a doubt says otherwise, but are taken as open shells only where all four functionals prefer that by 8 kJ/mol or more, since exact exchange favours it. Other singlet molecules are restricted and untested. r²SCAN has no exact exchange, and usually puts barriers too low. Spin–orbit coupling is left out, but for the levels of free O, OH and halogen atoms, which are from separate first-order PBE0 runs in our DFT code.", "CCSD(T)": "On restricted Hartree–Fock orbitals with a frozen core, in def2-TZVPP, plus MP2's change on going to def2-QZVPP. It isn't extrapolated to a complete basis. Transition metals' outer s and p shells, and the d shells of Ga to Br and In to I, are correlated in these valence bases with no counterpoise correction, which overbinds their saddles and complexes (by up to 26 kJ/mol, or 39%, in a few tests in MP2).", "thermal_terms": "Ideal gases at 1 bar, of rigid rotors with unscaled harmonic vibrations, each in one conformer. The entropy of modes under about 100 cm⁻¹ is damped by Grimme's formula. All the methods share these terms.", "rates": "Transition-state theory from the free reactants over each saddle, with Eckart's tunnelling. That is in series with their meeting, as hard spheres 5 Å across, and with the products' parting, by detailed balance with such a meeting (or for a single product, with its falling apart at kT/h). They're forward rates, in the limit of high pressure, with any complex in a steady state. An error of 10 kJ/mol changes one eightfold at 300 °C. The shared entropies' error can be tenfold too, and isn't in the spread."}, "known_errors": ["Against measurements on small molecules, ωB97M-V missed three of our five marks. Its reaction enthalpies are off by 7 kJ/mol on average (8%) in 27 cases with no transition metal, which passed, and by 20 (24%) in 14 with one, which missed. Its 16 rates of abstraction are off threefold on average, which passed. Its 12 other rates are off twentyfold, and their changes between like cases by 106%, which missed. The worst are its only two of transition metals: Ti(NMe2)4 with NH3 is ten million times too slow, for no known reason, and Fe(CO)4 with H2, which changes spin, 20,000 times too fast. Its 20 activation energies are off by 7 kJ/mol (42%), which missed. In that order CCSD(T), which lacks that Ti case, is off by 6%, 16%, elevenfold, eightfold and 21%. Four more cases have no calculated rate. Nearly all the rates are of silanes and germanes, and none is of Mo, W, Ru, Rh or Ir, nor of an exchange between centres, a silylation, an addition to an oxo or a transfer of O.", "In 47 random cases with a rate, most of them small, a separate search from other random starts gave one over ten times higher in 1 (2%), by 300,000 times, and over ten times lower in 2.", "DFT refines only the potential's lowest saddle for a stage, unless that fails. "], "molecules": {"AlH(CH3)2": {"spin": "singlet", "reacting_bonds": ["C–H 1.11 Å, order 0.93"], "charges_e": ["Al +0.55", "C -0.32"], "dipole_D": 0.75, "symmetry_number": 2}, "O": {"spin": "triplet", "dipole_D": 0.0, "symmetry_number": 1}, "AlH(CH2)(CH3)": {"spin": "doublet", "charges_e": ["Al +0.52"], "dipole_D": 0.84, "symmetry_number": 1}, "OH": {"spin": "doublet", "reacting_bonds": ["O–H 0.98 Å, order 0.99"], "charges_e": ["O -0.17"], "dipole_D": 1.75, "symmetry_number": 1}}, "reaction_enthalpy_at_298_K_kJ_mol": {"ωB97M-V": -19.3, "PW6B95-D3(BJ)": -17.2, "PBE0-D3(BJ)": -23.7, "r²SCAN-D4": -40.9, "CCSD(T)": -17.2, "range": "23.7 kJ/mol, 100% of their mean size", "signs": "agree"}, "of_which_zero_point_kJ_mol": -10.0, "reaction_entropy_at_298_K_J_mol_K": 19.4, "ωB97M-V_reaction_free_energy_at_1_bar_kJ_mol": {"100 °C": -26.9, "200 °C": -29.6, "300 °C": -32.4, "400 °C": -35.3}, "paths": [{"whole_spin": "triplet", "tries": 264, "path": "The lowest found. A lower one may exist.", "stages": [{"saddle_between": "the reactants' complex and the products' complex, by descents in DFT", "imaginary_mode_cm-1": "1565i", "enthalpy_over_the_free_reactants_at_298_K_kJ_mol": {"ωB97M-V": -104.4, "PW6B95-D3(BJ)": -111.6, "PBE0-D3(BJ)": -118.3, "r²SCAN-D4": -152.7, "CCSD(T)": -100.3, "range": "52.4 kJ/mol, 45% of their mean size", "signs": "agree"}, "of_which_zero_point_kJ_mol": -13.6, "entropy_at_298_K_J_mol_K": -115.7, "parting": ["C–H 1.29 Å, order 0.53"], "forming": ["O–H 1.21 Å, order 0.43"], "other_bonds_between_the_two": ["Al–O 1.77 Å, order 0.97", "C–O 2.38 Å, order 0.13"], "charge_on_the_first_reactants_atoms_e": 0.34, "spin_on_them": 1.4, "structure_Å": "Al 0.00 0.00 0.00; C 1.83 -1.14 1.23; H 1.66 -1.10 2.31; H 2.07 -0.01 0.64; H 2.13 -2.05 0.70; C -1.37 0.50 1.28; H -0.95 0.93 2.21; H -2.04 1.26 0.85; H -2.01 -0.36 1.56; H -0.29 -0.99 -1.20; O 1.54 0.87 -0.02"}], "lowest_complexes_found": [{"what": "the products' complex", "enthalpy_over_the_free_reactants_at_298_K_kJ_mol": {"ωB97M-V": -226.6, "PW6B95-D3(BJ)": -228.2, "PBE0-D3(BJ)": -231.5, "r²SCAN-D4": -267.0, "range": "40.4 kJ/mol, 17% of their mean size", "signs": "agree"}, "entropy_at_298_K_J_mol_K": -93.7, "parting": ["C–H 3.29 Å, order 0.00"], "forming": ["O–H 0.96 Å, order 0.95"], "other_bonds_between_the_two": ["Al–O 1.72 Å, order 1.16"], "charge_on_the_first_reactants_atoms_e": 0.42, "spin_on_them": 1.96}, {"what": "the reactants' complex", "enthalpy_over_the_free_reactants_at_298_K_kJ_mol": {"ωB97M-V": -156.2, "PW6B95-D3(BJ)": -164.5, "PBE0-D3(BJ)": -163.4, "r²SCAN-D4": -196.2, "range": "40.0 kJ/mol, 24% of their mean size", "signs": "agree"}, "entropy_at_298_K_J_mol_K": -100.8, "parting": ["C–H 1.09 Å, order 0.95"], "forming": ["O–H 3.10 Å, order 0.00"], "other_bonds_between_the_two": ["Al–O 1.75 Å, order 1.08"], "charge_on_the_first_reactants_atoms_e": 0.3, "spin_on_them": 1.04}]}], "rates": {"°C": [100, 200, 300, 400], "log10_rate_constant_cm3_per_molecule_and_s": {"ωB97M-V": [-9.2, -9.2, -9.1, -9.1], "PW6B95-D3(BJ)": [-9.2, -9.2, -9.1, -9.1], "PBE0-D3(BJ)": [-9.2, -9.2, -9.1, -9.1], "r²SCAN-D4": [-9.2, -9.2, -9.1, -9.1], "CCSD(T)": [-9.2, -9.2, -9.1, -9.1], "range": [0.0, 0.0, 0.0, 0.0]}, "ωB97M-V_log10_chance_per_collision": [0.0, 0.0, 0.0, 0.0], "ωB97M-V_limited_at_300_°C_by": "the reactants' meeting, so this is only a ceiling, and the need to line up can make the real rate far lower", "ωB97M-V_tunnelling_factor_at_the_highest_saddle": [1.0, 1.0, 1.0, 1.0]}, "doubts": ["Some of these results are doubtful; see the notes after them."], "notes_on_the_results": {"doubts": ["Its highest saddle lies below the free reactants in electronic energy, where transition-state theory overstates the rate. No barrier was sought on the way into the complex before it.", "At 100 °C and 1 bar a complex's free energy in ωB97M-V is 165 kJ/mol under both the free reactants' and the products'. So once collisions have cooled it the pair can be held there, and the products may come far more slowly than this rate, which counts only free reactants."]}, "run_times": ["search over shapes, conformers and spins, with the learned potential OrbMol-v2, 3 runs (2 to 10 atoms): 9 to 25 s each on 4 vCPUs (AMD EPYC, Intel Xeon).", "ωB97X-D3(BJ) relaxations and vibrations, and single points in four functionals, in PySCF, 4 runs (1 to 10 atoms): 5 to 182 s each on 4 vCPUs (AMD EPYC).", "search for a reaction's path, with the learned potential OrbMol-v2, 2 runs (11 atoms): 216 to 351 s each on 16 vCPUs (AMD EPYC, Intel Xeon).", "ωB97X-D3(BJ) saddle search and vibrations, and single points in four functionals, in PySCF (11 atoms): 1,076 s on 4 vCPUs (Intel Xeon).", "ωB97X-D3(BJ) relaxation of a complex, its vibrations, and single points in four functionals, in PySCF, 2 runs (11 atoms): 369 to 429 s each on 4 vCPUs (Intel Xeon).", "CCSD(T) in a triple-zeta basis, and MP2 in that and a quadruple-zeta one, in PySCF, 2 runs (9 to 11 atoms): 284 to 1,056 s each on 8 vCPUs (AMD EPYC, Intel Xeon).", "CCSD(T) in a triple-zeta basis, and MP2 in that and a quadruple-zeta one, in PySCF, 3 runs (1 to 10 atoms): 5 to 158 s each on 4 vCPUs (AMD EPYC)."]}